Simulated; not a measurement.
{"material": "Fddd TiSi₂(111) on Fm-3m SrO(100)", "family": "metals on semiconductors and insulators", "design": {"substrate": "SrO", "film": "TiSi2", "fit": 1}, "method": "One abrupt interface between two stoichiometric slabs in vacuum, at 0 K, with the film strained to the substrate. Indices are on the axes of each space group's standard setting. Each crystal was relaxed beforehand in r²SCAN+rVV10 in VASP. The learned potential PET-MAD ranked its faces and endings, and with D3 chose the arrangement, and but for magnetic metals and some other magnets set the film's thinning and inner displacements and each slab's far face, which DFT holds as they are. r²SCAN+rVV10 in our DFT code (PAW, 480 eV, dipole correction) relaxed up to 6 Å on each side of the interface, and the same atoms of each slab alone, for up to three pairs of endings. The values are those of the pair with the highest work of separation less the cost of its two cuts, which is the potential's less what the bare slabs gain in DFT. Band edges are those of the unstrained bulk crystals in HSE06, plus any spin–orbit shift from r²SCAN in VASP, lined up by the atoms' potentials in each slab's middle, and followed to the interface along any field there.", "check_against_measurements": {"summary": "The barriers were compared with published measurements on 249 pairs, whatever face was measured and with a pair's two barriers related by its measured gap, and were 0.45 eV off for electrons and 0.53 for holes (root mean square), with the largest misses on wide gaps. Their differences between two substrates under one metal beat predicting none, though for electrons only narrowly without the gaps of over 5 eV, but those between two metals on one substrate didn't: they were 0.44 eV off against 0.38, though 70% of those measured at 0.2 eV or more had the right sign. The works were compared with those of 62 pairs, mostly from liquid drops on ceramics or glass and then raised by 28% (the median by which the solid metals' calculated surface energies exceed their liquids' measured surface tensions), and were 0.76 J/m² too high on average, most of all on nitrides, SiC and diamond, and their differences were worse than predicting none (1.04 against 0.54 J/m²). The dipole is unchecked. Where two metals' barriers were calculated to differ by 0.65 eV or more, the measured difference was typically a third of that, so a ranking of metals is the calculation's, and may not hold in real contacts. The 25 electron barriers that were calculated at 0.6 eV or less, with 1.5 eV or more for holes, were 0.5 eV too low on average. About a fifth of the library was added after this comparison: most of its magnets, ordered alloys and semimetals, every crystal of over 24 atoms, and those with Pr, Nd or a noble gas. Eleven electron barriers with those metals, seven of them Cr's, were then 0.77 eV off, or 0.43 without Cr on BN, which was 2.2 eV too low. Three more were stopped unfinished.", "properties": {"electron barrier": {"bar": "missed, with an error in a change of substrate of 0.63 eV, against a bar of 0.40 and 1.31 for predicting no change", "least_change_taken_as_resolved": "0.65 eV"}, "hole barrier": {"bar": "missed, with an error in a change of substrate of 0.80 eV, against a bar of 0.40 and 1.71 for predicting no change", "least_change_taken_as_resolved": "0.8 eV"}}, "failed": {"a barrier's change between two metals on one substrate": "an error of 0.44 eV, against a bar of 0.40 and 0.38 for predicting no change", "work of separation": "an error in a change of 1.04 J/m², against a bar of 0.45 and 0.54 for predicting no change"}}, "known_limit": "Against measurements of liquid metals on crystals with a gap, this method's works of separation did worse than predicting no change. They are those of ideal, clean faces, and can be many times the measured ones, above all on diamond, SiC and nitrides. Our DFT code often warns that a k-mesh, which is shifted off Γ, lacks the crystal's symmetry. For 107 bulk crystals with that warning, the HSE06 gaps were within 0.1 eV of VASP's. Its effect on the slabs is untested.", "warnings": ["Nothing tests how far the two crystals would react in time, or whether this interface could be grown. Other faces, endings or oxygen contents can give very different values."], "caution": "Some of these results are doubtful; see the notes after them.", "substrate": {"formula": "SrO", "space_group": "Fm-3m", "lattice_lengths_A": [5.149, 5.149, 5.149], "face": "(100)", "cells_in_the_ending": 1, "outer_planes_before_relaxing": "SrO, SrO at 2.6 Å", "on_the_relaxed_bare_face": "each element's outermost atom lies at a depth of 0.0 Å for Sr and 0.1 Å for O", "hse06_gap_eV": 4.77, "r2scan_rvv10_gap_without_spin_orbit_coupling_eV": 3.75, "spin_orbit_coupling_included": true, "bare_ionisation_energy_eV": 4.81, "bare_electron_affinity_eV": 0.04}, "film": {"formula": "TiSi2", "space_group": "Fddd", "lattice_lengths_A": [4.777, 8.226, 8.508], "face": "(111)", "cells_in_the_ending": 1, "outer_planes_before_relaxing": "Si, Si at 0.9 Å, Ti at 1.3 Å, Ti at 2.2 Å (the cut goes through a plane of Si₂, and leaves it partly filled, with Si)", "on_the_relaxed_bare_face": "each element's outermost atom lies at a depth of 0.0 Å for Si and 1.0 Å for Ti", "note": "The lattice lengths are the unstrained crystal's, and the bare levels the strained film's.", "bare_work_function_eV": 4.54}, "fit": "5 cells of TiSi₂(111) on 8 of SrO(100), with [2-1-1] along [011], in 106.0 Å² and 232 atoms; the film is strained by −1.0% and −4.7% in the plane and +1.6% along its normal", "values": {"electron_barrier_eV": 1.46, "hole_barrier_eV": 3.32, "work_of_separation_J_per_m2": 1.11, "shortest_distance_across_A": 1.73, "interface_dipole_eV": 3.04}, "standard_errors": {}, "definitions": {"electron_barrier_eV": "The substrate's conduction edge less the Fermi level.", "hole_barrier_eV": "The Fermi level less the substrate's valence edge.", "work_of_separation_J_per_m2": "The energy to part the interface into two relaxed slabs, with the film still strained.", "shortest_distance_across_A": "The shortest distance between an atom of the substrate and one of the film.", "interface_dipole_eV": "How far joining raises the film's levels against the substrate's, from where a common vacuum level puts them."}, "search": ["the learned potential PET-MAD, with D3's dispersion, relaxed 32 placings, and has a work of separation of 1.31 J/m² for this one", "SrO ends, before relaxing and in one cell of its face, in SrO, SrO at 2.6 Å", "TiSi₂ ends, before relaxing and in one cell of its face, in Si, Si at 0.9 Å, Ti at 1.3 Å, Ti at 2.2 Å (the cut goes through a plane of Si₂, and leaves it partly filled, with Si)"], "other_endings": [], "bonding": "shortest distance across 1.73 Å (Si–O, the film's atom first); contacts within 1.17 times their covalent radii and 0.7 Å of both atoms' shortest: Si–O 2.8 per nm² at 1.73–1.77 Å, Si–Sr 9.4 per nm² at 3.16–3.56 Å, Ti–Sr 4.7 per nm² at 3.43–3.86 Å", "structure": {"cell_A": [[-7.282, 0.0, 0.0], [-3.641, -14.563, 0.0], [0.0, 0.0, 46.08]], "symbols": "Sr O Sr O Sr O Sr O Sr O Sr O Sr O Sr O Sr O Sr O Sr O Sr O Sr O Sr O Sr O Sr O Sr O Sr O Sr O Sr O Sr O Sr O Sr O Sr O Sr O Sr O Sr O Sr O Sr O Sr O Sr O Sr O Sr O Sr O Sr O Sr O Sr O Sr O Sr O Sr O Sr O Sr O Sr O Sr O Sr O Sr O Sr O Sr O Sr O Sr O Sr O Sr O Sr O Sr O Sr O Sr O Si Si Ti Ti Si Si Si Si Ti Ti Si Si Si Si Ti Ti Si Si Si Si Ti Ti Si Si Si Si Ti Ti Si Si Si Si Ti Ti Si Si Si Si Ti Ti Si Si Si Si Ti Ti Si Si Si Si Ti Ti Si Si Si Si Ti Ti Si Si Si Si Ti Ti Si Si Si Si Ti Ti Si Si Si Si Ti Ti Si Si Si Si Ti Ti Si Si Si Si Ti Ti Si Si Si Si Ti Ti Si Si Si Si Ti Ti Si Si Si Si Ti Ti Si Si Si Si Ti Ti Si Si Si Si Ti Ti Si Si", "substrate_atoms": 112, "positions_from_the_learned_potential_A": [[-7.28, -10.92, 7.06], [-5.46, -9.11, 7.13], [-5.46, -9.1, 9.61], [-7.28, -10.92, 9.61], [-7.28, -10.92, 12.19], [-5.46, -9.1, 12.19], [-5.46, -9.1, 14.76], [-7.28, -10.92, 14.76], [-7.28, -10.92, 17.34], [-5.46, -9.1, 17.34], [-5.45, -9.08, 19.89], [-7.24, -10.95, 19.99], [-7.31, -10.77, 22.52], [-5.42, -9.15, 22.8], [-7.28, -7.28, 7.06], [-5.46, -5.47, 7.13], [-5.46, -5.46, 9.61], [-7.28, -7.28, 9.61], [-7.28, -7.28, 12.19], [-5.46, -5.46, 12.19], [-5.46, -5.46, 14.76], [-7.28, -7.28, 14.76], [-7.28, -7.28, 17.34], [-5.46, -5.46, 17.34], [-5.48, -5.45, 19.88], [-7.25, -7.34, 19.92], [-7.34, -7.18, 22.57], [-5.49, -5.5, 22.26], [-7.28, -3.64, 7.06], [-5.46, -1.82, 7.13], [-5.46, -1.82, 9.61], [-7.28, -3.64, 9.61], [-7.28, -3.64, 12.19], [-5.46, -1.82, 12.19], [-5.46, -1.82, 14.76], [-7.28, -3.64, 14.76], [-7.28, -3.64, 17.34], [-5.46, -1.82, 17.34], [-5.47, -1.85, 19.89], [-7.31, -3.64, 19.88], [-7.34, -3.68, 22.52], [-5.49, -1.83, 22.27], [-3.64, -10.92, 7.06], [-9.1, -9.11, 7.13], [-9.1, -9.1, 9.61], [-3.64, -10.92, 9.61], [-3.64, -10.92, 12.19], [-9.1, -9.1, 12.19], [-9.1, -9.1, 14.76], [-3.64, -10.92, 14.76], [-3.64, -10.92, 17.34], [-9.1, -9.1, 17.34], [-9.1, -9.06, 19.89], [-3.65, -10.96, 20.05], [-3.49, -10.79, 22.64], [-9.07, -9.09, 22.27], [-3.64, -7.28, 7.06], [-1.82, -5.47, 7.13], [-1.82, -5.46, 9.61], [-3.64, -7.28, 9.61], [-3.64, -7.28, 12.19], [-1.82, -5.46, 12.19], [-1.82, -5.46, 14.76], [-3.64, -7.28, 14.76], [-3.64, -7.28, 17.34], [-1.82, -5.46, 17.34], [-1.83, -5.45, 19.87], [-3.68, -7.34, 19.9], [-3.65, -7.18, 22.51], [-1.86, -5.49, 22.28], [-3.64, -3.64, 7.06], [-1.82, -1.82, 7.13], [-1.82, -1.82, 9.61], [-3.64, -3.64, 9.61], [-3.64, -3.64, 12.19], [-1.82, -1.82, 12.19], [-1.82, -1.82, 14.76], [-3.64, -3.64, 14.76], [-3.64, -3.64, 17.34], [-1.82, -1.82, 17.34], [-1.83, -1.84, 19.89], [-3.64, -3.63, 19.89], [-3.66, -3.71, 22.51], [-1.81, -1.78, 22.28], [-7.28, -14.56, 7.06], [-5.46, -12.75, 7.13], [-5.46, -12.74, 9.61], [-7.28, -14.56, 9.61], [-3.64, 0.0, 12.19], [-5.46, -12.74, 12.19], [-5.46, -12.74, 14.76], [-3.64, 0.0, 14.76], [-3.64, 0.0, 17.34], [-5.46, -12.74, 17.34], [-5.45, -12.76, 19.97], [-7.29, -14.48, 20.0], [-3.68, -0.23, 22.62], [-5.4, -12.66, 22.84], [-3.64, -14.56, 7.06], [-9.1, -12.75, 7.13], [-9.1, -12.74, 9.61], [-3.64, -14.56, 9.61], [0.0, 0.0, 12.19], [-9.1, -12.74, 12.19], [-9.1, -12.74, 14.76], [0.0, 0.0, 14.76], [0.0, 0.0, 17.34], [-9.1, -12.74, 17.34], [-9.09, -12.75, 19.91], [-3.62, -14.47, 19.98], [-7.26, -0.2, 22.57], [-8.94, -12.68, 22.89], [-6.97, -13.07, 39.02], [-3.15, -12.43, 38.47], [-9.02, -8.51, 38.05], [-8.26, -11.31, 37.29], [-3.27, -10.44, 36.66], [-9.75, -13.22, 35.94], [-8.34, -9.38, 35.61], [-7.56, -12.14, 34.67], [-9.84, -11.28, 34.31], [-9.04, -8.27, 33.44], [-7.67, -10.29, 33.07], [-3.26, -10.2, 32.16], [-9.1, -12.16, 31.84], [-8.32, -9.16, 30.94], [-6.95, -11.17, 30.57], [-9.79, -11.09, 29.68], [-8.44, -13.12, 29.29], [-7.64, -10.09, 28.36], [-2.6, -9.16, 28.07], [-9.1, -11.9, 27.24], [-4.13, -11.06, 26.61], [-6.9, -10.96, 25.92], [-9.18, -10.12, 25.52], [-8.94, -12.42, 24.62], [-6.97, -1.42, 39.02], [-3.15, -0.78, 38.47], [-5.38, -11.42, 38.05], [-4.61, -14.23, 37.29], [-6.91, -13.35, 36.66], [-2.47, -1.57, 35.94], [-4.7, -12.29, 35.61], [-0.28, -0.49, 34.67], [-6.19, -14.19, 34.31], [-5.4, -11.19, 33.44], [-4.03, -13.2, 33.07], [-6.9, -13.12, 32.16], [-1.81, -0.51, 31.84], [-4.68, -12.07, 30.94], [-10.59, -14.09, 30.57], [-6.17, -13.98, 29.71], [-1.15, -1.48, 29.36], [-3.99, -12.93, 28.41], [-6.24, -12.09, 28.01], [-1.78, -0.25, 27.44], [-7.71, -13.94, 26.7], [-10.66, -13.76, 25.99], [-5.45, -12.67, 24.58], [-1.83, -0.45, 25.18], [-6.97, -7.24, 39.02], [-3.15, -6.6, 38.47], [-1.74, -2.69, 38.05], [-8.26, -5.49, 37.29], [-3.27, -4.61, 36.66], [-2.47, -7.39, 35.94], [-1.06, -3.55, 35.61], [-7.56, -6.31, 34.67], [-2.55, -5.45, 34.31], [-1.76, -2.45, 33.44], [-7.67, -4.46, 33.07], [-3.26, -4.38, 32.16], [-1.81, -6.33, 31.84], [-1.04, -3.33, 30.94], [-6.95, -5.35, 30.57], [-2.52, -5.27, 29.69], [-8.43, -7.33, 29.34], [-7.67, -4.24, 28.41], [-2.6, -3.3, 28.1], [-1.8, -6.12, 27.39], [-4.09, -5.23, 26.72], [-6.99, -5.14, 26.02], [-1.93, -4.05, 25.61], [-1.86, -6.29, 25.05], [-3.33, -4.33, 39.02], [-6.79, -3.69, 38.47], [-9.02, -14.34, 38.05], [-4.61, -2.58, 37.29], [-6.91, -1.7, 36.66], [-6.11, -4.48, 35.94], [-4.7, -0.64, 35.61], [-3.92, -3.4, 34.67], [-6.19, -2.54, 34.31], [-9.04, -14.1, 33.44], [-4.03, -1.55, 33.07], [-6.9, -1.46, 32.16], [-5.45, -3.42, 31.84], [-4.68, -0.42, 30.94], [-3.31, -2.44, 30.57], [-6.16, -2.34, 29.7], [-4.79, -4.4, 29.36], [-4.02, -1.3, 28.42], [-6.25, -0.38, 28.06], [-5.43, -3.19, 27.42], [-7.72, -2.29, 26.73], [-3.38, -2.18, 26.03], [-5.59, -1.11, 25.58], [-5.46, -3.4, 25.13], [-3.33, -10.16, 39.02], [-6.79, -9.52, 38.47], [-5.38, -5.6, 38.05], [-4.61, -8.4, 37.29], [-6.91, -7.53, 36.66], [-6.11, -10.31, 35.94], [-4.7, -6.46, 35.61], [-3.92, -9.22, 34.67], [-6.19, -8.37, 34.31], [-5.4, -5.36, 33.44], [-4.03, -7.38, 33.07], [-6.9, -7.29, 32.16], [-5.45, -9.24, 31.84], [-4.68, -6.24, 30.94], [-3.31, -8.26, 30.57], [-6.15, -8.19, 29.68], [-4.79, -10.23, 29.29], [-4.03, -7.19, 28.38], [-6.24, -6.23, 28.1], [-5.48, -9.03, 27.25], [-7.76, -8.15, 26.67], [-3.33, -8.11, 25.96], [-5.56, -7.09, 25.61], [-5.47, -9.21, 24.57]], "relaxed_positions_A": [[-7.28, -10.92, 7.06], [-5.46, -9.11, 7.13], [-5.46, -9.1, 9.61], [-7.28, -10.92, 9.61], [-7.28, -10.92, 12.19], [-5.46, -9.1, 12.19], [-5.46, -9.1, 14.76], [-7.28, -10.92, 14.76], [-7.28, -10.92, 17.34], [-5.46, -9.1, 17.34], [-5.45, -9.07, 19.9], [-7.24, -10.95, 19.98], [-7.31, -10.77, 22.52], [-5.42, -9.12, 22.8], [-7.28, -7.28, 7.06], [-5.46, -5.47, 7.13], [-5.46, -5.46, 9.61], [-7.28, -7.28, 9.61], [-7.28, -7.28, 12.19], [-5.46, -5.46, 12.19], [-5.46, -5.46, 14.76], [-7.28, -7.28, 14.76], [-7.28, -7.28, 17.34], [-5.46, -5.46, 17.34], [-5.48, -5.45, 19.88], [-7.25, -7.34, 19.91], [-7.35, -7.16, 22.57], [-5.47, -5.5, 22.24], [-7.28, -3.64, 7.06], [-5.46, -1.82, 7.13], [-5.46, -1.82, 9.61], [-7.28, -3.64, 9.61], [-7.28, -3.64, 12.19], [-5.46, -1.82, 12.19], [-5.46, -1.82, 14.76], [-7.28, -3.64, 14.76], [-7.28, -3.64, 17.34], [-5.46, -1.82, 17.34], [-5.47, -1.85, 19.88], [-7.3, -3.63, 19.87], [-7.33, -3.67, 22.51], [-5.48, -1.82, 22.25], [-3.64, -10.92, 7.06], [-9.1, -9.11, 7.13], [-9.1, -9.1, 9.61], [-3.64, -10.92, 9.61], [-3.64, -10.92, 12.19], [-9.1, -9.1, 12.19], [-9.1, -9.1, 14.76], [-3.64, -10.92, 14.76], [-3.64, -10.92, 17.34], [-9.1, -9.1, 17.34], [-9.1, -9.06, 19.89], [-3.66, -10.95, 20.05], [-3.51, -10.78, 22.62], [-9.07, -9.11, 22.26], [-3.64, -7.28, 7.06], [-1.82, -5.47, 7.13], [-1.82, -5.46, 9.61], [-3.64, -7.28, 9.61], [-3.64, -7.28, 12.19], [-1.82, -5.46, 12.19], [-1.82, -5.46, 14.76], [-3.64, -7.28, 14.76], [-3.64, -7.28, 17.34], [-1.82, -5.46, 17.34], [-1.82, -5.45, 19.86], [-3.67, -7.33, 19.89], [-3.63, -7.17, 22.51], [-1.85, -5.47, 22.25], [-3.64, -3.64, 7.06], [-1.82, -1.82, 7.13], [-1.82, -1.82, 9.61], [-3.64, -3.64, 9.61], [-3.64, -3.64, 12.19], [-1.82, -1.82, 12.19], [-1.82, -1.82, 14.76], [-3.64, -3.64, 14.76], [-3.64, -3.64, 17.34], [-1.82, -1.82, 17.34], [-1.83, -1.84, 19.88], [-3.63, -3.63, 19.87], [-3.65, -3.69, 22.5], [-1.81, -1.79, 22.26], [-7.28, -14.56, 7.06], [-5.46, -12.75, 7.13], [-5.46, -12.74, 9.61], [-7.28, -14.56, 9.61], [-3.64, 0.0, 12.19], [-5.46, -12.74, 12.19], [-5.46, -12.74, 14.76], [-3.64, 0.0, 14.76], [-3.64, 0.0, 17.34], [-5.46, -12.74, 17.34], [-5.45, -12.76, 19.97], [-7.29, -14.48, 19.99], [-3.68, -0.23, 22.6], [-5.4, -12.68, 22.84], [-3.64, -14.56, 7.06], [-9.1, -12.75, 7.13], [-9.1, -12.74, 9.61], [-3.64, -14.56, 9.61], [0.0, 0.0, 12.19], [-9.1, -12.74, 12.19], [-9.1, -12.74, 14.76], [0.0, 0.0, 14.76], [0.0, 0.0, 17.34], [-9.1, -12.74, 17.34], [-9.09, -12.74, 19.92], [-3.62, -14.47, 19.97], [-7.26, -0.19, 22.57], [-8.98, -12.65, 22.89], [-6.96, -13.09, 39.08], [-3.14, -12.45, 38.54], [-9.0, -8.53, 38.11], [-8.24, -11.34, 37.35], [-3.26, -10.46, 36.72], [-9.74, -13.24, 36.0], [-8.33, -9.4, 35.68], [-7.55, -12.16, 34.74], [-9.82, -11.3, 34.38], [-9.03, -8.29, 33.5], [-7.66, -10.31, 33.13], [-3.24, -10.22, 32.23], [-9.08, -12.18, 31.91], [-8.31, -9.18, 31.0], [-6.94, -11.2, 30.63], [-9.78, -11.08, 29.73], [-8.42, -13.11, 29.33], [-7.64, -10.09, 28.41], [-2.59, -9.18, 28.1], [-9.11, -11.92, 27.23], [-4.12, -11.08, 26.59], [-6.9, -10.96, 25.92], [-9.2, -10.12, 25.53], [-8.97, -12.43, 24.62], [-6.96, -1.44, 39.08], [-3.14, -0.8, 38.54], [-5.36, -11.44, 38.11], [-4.6, -14.25, 37.35], [-6.9, -13.37, 36.72], [-2.46, -1.59, 36.0], [-4.69, -12.31, 35.68], [-0.27, -0.51, 34.74], [-6.18, -14.21, 34.38], [-5.39, -11.21, 33.5], [-4.02, -13.22, 33.13], [-6.88, -13.14, 32.23], [-1.8, -0.53, 31.91], [-4.67, -12.09, 31.0], [-10.58, -14.11, 30.63], [-6.14, -13.97, 29.74], [-1.15, -1.48, 29.4], [-4.0, -12.94, 28.44], [-6.23, -12.09, 28.02], [-1.8, -0.27, 27.45], [-7.7, -13.95, 26.67], [-10.68, -13.77, 25.99], [-5.47, -12.66, 24.58], [-1.87, -0.45, 25.19], [-6.96, -7.26, 39.08], [-3.14, -6.62, 38.54], [-1.72, -2.71, 38.11], [-8.24, -5.51, 37.35], [-3.26, -4.63, 36.72], [-2.46, -7.42, 36.0], [-1.05, -3.57, 35.68], [-7.55, -6.33, 34.74], [-2.54, -5.47, 34.38], [-1.75, -2.47, 33.5], [-7.66, -4.49, 33.13], [-3.24, -4.4, 32.23], [-1.8, -6.35, 31.91], [-1.03, -3.35, 31.0], [-6.94, -5.37, 30.63], [-2.51, -5.26, 29.74], [-8.42, -7.32, 29.39], [-7.67, -4.25, 28.46], [-2.6, -3.32, 28.13], [-1.82, -6.15, 27.41], [-4.08, -5.23, 26.74], [-7.01, -5.14, 26.06], [-1.95, -4.07, 25.6], [-1.87, -6.32, 25.07], [-3.32, -4.35, 39.08], [-6.78, -3.71, 38.54], [-9.0, -14.36, 38.11], [-4.6, -2.6, 37.35], [-6.9, -1.72, 36.72], [-6.1, -4.5, 36.0], [-4.69, -0.66, 35.68], [-3.91, -3.42, 34.74], [-6.18, -2.56, 34.38], [-9.03, -14.12, 33.5], [-4.02, -1.57, 33.13], [-6.88, -1.49, 32.23], [-5.44, -3.44, 31.91], [-4.67, -0.44, 31.0], [-3.3, -2.46, 30.63], [-6.15, -2.33, 29.75], [-4.79, -4.4, 29.4], [-4.02, -1.31, 28.45], [-6.24, -0.39, 28.08], [-5.47, -3.22, 27.43], [-7.73, -2.31, 26.74], [-3.4, -2.2, 26.05], [-5.61, -1.13, 25.58], [-5.48, -3.44, 25.12], [-3.32, -10.18, 39.08], [-6.78, -9.54, 38.54], [-5.36, -5.62, 38.11], [-4.6, -8.42, 37.35], [-6.9, -7.55, 36.72], [-6.1, -10.33, 36.0], [-4.69, -6.49, 35.68], [-3.91, -9.25, 34.74], [-6.18, -8.39, 34.38], [-5.39, -5.38, 33.5], [-4.02, -7.4, 33.13], [-6.88, -7.31, 32.23], [-5.44, -9.27, 31.91], [-4.67, -6.27, 31.0], [-3.3, -8.28, 30.63], [-6.14, -8.19, 29.73], [-4.78, -10.22, 29.34], [-4.03, -7.2, 28.43], [-6.24, -6.24, 28.14], [-5.48, -9.06, 27.26], [-7.74, -8.14, 26.69], [-3.35, -8.11, 25.99], [-5.57, -7.08, 25.64], [-5.5, -9.22, 24.57]], "largest_force_eV_per_A": 0.041}, "notes_on_the_results": {"warnings": ["The joined cell has rearranged, moving an atom of Si in TiSi₂ by 1.3 Å, and another search could end elsewhere."]}, "run_times": ["structure search with the learned potential PET-MAD and D3 (232 atoms): 324 s on 16 vCPUs (Intel Xeon).", "r²SCAN+rVV10 potentials and edges of a bulk crystal in our DFT code (2 atoms): 6 s on 16 vCPUs (Intel Xeon).", "HSE06 band edges of a bulk crystal in our DFT code (2 atoms): 6 s on 16 vCPUs (Intel Xeon).", "r²SCAN+rVV10 relaxation of a slab in our DFT code, 3 runs (112 to 232 atoms): 67 to 742 s each on 16 vCPUs (AMD EPYC, Intel Xeon).", "r²SCAN+rVV10 single point of a slab in our DFT code (232 atoms): 331 s on 60 vCPUs (Intel Xeon).", "r²SCAN+rVV10 single point of a slab in our DFT code, 2 runs (112 to 120 atoms): 49 to 111 s each on 16 vCPUs (AMD EPYC, Intel Xeon)."]}